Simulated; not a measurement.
{"material": "P2₁/m TiS₃(001) on F-43m CuBr(110)", "family": "junctions of semiconductors and insulators", "design": {"substrate": "CuBr", "film": "TiS3", "fit": 1}, "method": "One abrupt interface between two stoichiometric slabs in vacuum, at 0 K, with the film strained to the substrate. Indices are on the axes of each space group's standard setting. Each crystal was relaxed beforehand in r²SCAN+rVV10 in VASP. The learned potential PET-MAD ranked its faces and endings, and with D3 chose the arrangement, and but for magnetic metals and some other magnets set the film's thinning and inner displacements and each slab's far face, which DFT holds as they are. r²SCAN+rVV10 in our DFT code (PAW, 480 eV, dipole correction) relaxed up to 6 Å on each side of the interface, and the same atoms of each slab alone, for up to three pairs of endings. The values are those of the pair with the highest work of separation less the cost of its two cuts, which is the potential's less what the bare slabs gain in DFT. Band edges are those of the unstrained bulk crystals in HSE06, plus any spin–orbit shift from r²SCAN in VASP, lined up by the atoms' potentials in each slab's middle, and followed to the interface along any field there.", "check_against_measurements": {"summary": "The valence offsets were compared with published measurements on 103 pairs, whatever face was measured, and the conduction offsets on 40, many of them derived from measured gaps. They were 0.91 and 0.93 eV off (root mean square). Half of the valence offsets were within 0.38 eV, but 19 missed by over 1 eV, and the worst by 3.9 eV. Sorted afterwards, those with a face that is said to be made neutral by a partly filled plane, or with a warning of a field, did no better than predicting no change, and those with a gap of over 6 eV were about 1.2 eV off. The work and the dipole are unchecked. About a fifth of the library was added after this comparison: most of its magnets, ordered alloys and semimetals, every crystal of over 24 atoms, and those with Pr, Nd or a noble gas.", "properties": {"valence offset": {"bar": "missed, with a mean error in a change of 0.92 eV, against a bar of 0.35 and 1.76 for predicting no change", "least_change_taken_as_resolved": "0.95 eV"}, "conduction offset": {"bar": "missed, with a mean error in a change of 0.70 eV, against a bar of 0.35 and 1.42 for predicting no change", "least_change_taken_as_resolved": "0.95 eV"}}}, "known_limit": "Our DFT code often warns that a k-mesh, which is shifted off Γ, lacks the crystal's symmetry. For 107 bulk crystals with that warning, the HSE06 gaps were within 0.1 eV of VASP's. Its effect on the slabs is untested.", "warnings": ["Nothing tests how far the two crystals would react in time, or whether this interface could be grown. Other faces, endings or oxygen contents can give very different values."], "caution": "Some of these results are doubtful; see the notes after them.", "substrate": {"formula": "CuBr", "space_group": "F-43m", "lattice_lengths_A": [5.624, 5.624, 5.624], "face": "(110)", "cells_in_the_ending": 1, "outer_planes_before_relaxing": "CuBr, CuBr at 2.0 Å", "on_the_relaxed_bare_face": "each element's outermost atom lies at a depth of 0.0 Å for Br and 1.3 Å for Cu", "hse06_gap_eV": 2.19, "r2scan_rvv10_gap_without_spin_orbit_coupling_eV": 0.88, "spin_orbit_coupling_included": true, "bare_ionisation_energy_eV": 5.91, "bare_electron_affinity_eV": 3.72}, "film": {"formula": "TiS3", "space_group": "P2_1/m", "lattice_lengths_A": [4.988, 3.403, 8.81], "face": "(001)", "cells_in_the_ending": 1, "outer_planes_before_relaxing": "S₂, Ti at 1.5 Å, S at 2.4 Å", "on_the_relaxed_bare_face": "each element's outermost atom lies at a depth of 0.0 Å for S and 1.5 Å for Ti", "note": "The lattice lengths are the unstrained crystal's, and the bare levels the strained film's.", "hse06_gap_eV": 1.09, "r2scan_rvv10_gap_without_spin_orbit_coupling_eV": 0.49, "spin_orbit_coupling_included": false, "bare_ionisation_energy_eV": 5.86, "bare_electron_affinity_eV": 4.77}, "fit": "4 cells of TiS₃(001) on 3 of CuBr(110), with [010] along [1-1-2], in 67.1 Å² and 168 atoms; the film is strained by +1.2% and −2.4% in the plane and +0.4% along its normal", "values": {"valence_offset_eV": 0.09, "conduction_offset_eV": -1.02, "work_of_separation_J_per_m2": 0.2, "shortest_distance_across_A": 2.19, "interface_dipole_eV": 0.04, "alignment": "between types I and II, as the two valence edges are nearly level"}, "standard_errors": {"valence_offset_eV": 0.2, "conduction_offset_eV": 0.2, "interface_dipole_eV": 0.2}, "definitions": {"valence_offset_eV": "The film's valence edge less the substrate's.", "conduction_offset_eV": "The film's conduction edge less the substrate's.", "work_of_separation_J_per_m2": "The energy to part the interface into two relaxed slabs, with the film still strained.", "shortest_distance_across_A": "The shortest distance between an atom of the substrate and one of the film.", "interface_dipole_eV": "How far joining raises the film's levels against the substrate's, from where a common vacuum level puts them.", "standard_errors": "Rough allowances for tied endings, a field in a slab, charge in r²SCAN's bands or a semimetal's gap on the k-mesh. They aren't statistical, and leave out the method's own error."}, "search": ["the learned potential PET-MAD, with D3's dispersion, relaxed 32 placings, and has a work of separation of 0.26 J/m² for this one", "CuBr ends, before relaxing and in one cell of its face, in CuBr, CuBr at 2.0 Å", "TiS₃ ends, before relaxing and in one cell of its face, in S₂, Ti at 1.5 Å, S at 2.4 Å"], "other_endings": [], "bonding": "shortest distance across 2.19 Å (S–Cu, the film's atom first); contacts within 1.17 times their covalent radii and 0.7 Å of both atoms' shortest: S–Cu 6.0 per nm² at 2.19–2.36 Å", "structure": {"cell_A": [[3.976, 5.624, 0.0], [-7.953, 5.624, 0.0], [0.0, 0.0, 61.44]], "symbols": "Cu Br Cu Br Cu Br Cu Br Cu Br Cu Br Cu Br Cu Br Cu Br Cu Br Cu Br Cu Br Cu Br Cu Br Cu Br Cu Br Cu Br Cu Br Cu Br Cu Br Cu Br Cu Br Cu Br Cu Br Cu Br Cu Br Cu Br Cu Br Cu Br Cu Br Cu Br Cu Br Cu Br Cu Br Cu Br Cu Br S S Ti S S Ti S S S S Ti S S Ti S S S S Ti S S Ti S S S S Ti S S Ti S S S S Ti S S Ti S S S S Ti S S Ti S S S S Ti S S Ti S S S S Ti S S Ti S S S S Ti S S Ti S S S S Ti S S Ti S S S S Ti S S Ti S S S S Ti S S Ti S S", "substrate_atoms": 72, "positions_from_the_learned_potential_A": [[-1.96, 8.93, 7.97], [-3.95, 9.47, 6.7], [-3.96, 5.02, 8.74], [-1.97, 6.63, 8.85], [-1.98, 8.31, 10.53], [-3.97, 9.66, 10.95], [-3.98, 5.62, 12.78], [-1.99, 7.03, 12.78], [-1.99, 8.44, 14.77], [-3.98, 9.84, 14.77], [-3.98, 5.62, 16.76], [-1.99, 7.03, 16.76], [-1.99, 8.44, 18.74], [-3.98, 9.84, 18.74], [-3.98, 5.62, 20.73], [-1.99, 7.03, 20.73], [-1.99, 8.44, 22.72], [-3.98, 9.84, 22.72], [-4.02, 5.62, 24.76], [-1.98, 6.97, 24.63], [-2.08, 8.62, 26.45], [-4.09, 9.83, 26.8], [-3.75, 6.63, 29.89], [-2.05, 7.03, 28.33], [2.01, 3.3, 7.97], [0.02, 3.85, 6.7], [-3.96, 10.64, 8.74], [-5.95, 6.63, 8.85], [-5.96, 8.31, 10.53], [0.01, 4.04, 10.95], [0.0, 0.0, 12.78], [-5.96, 7.03, 12.78], [1.99, 2.81, 14.77], [0.0, 4.22, 14.77], [0.0, 0.0, 16.76], [-5.96, 7.03, 16.76], [1.99, 2.81, 18.74], [0.0, 4.22, 18.74], [0.0, 0.0, 20.73], [-5.96, 7.03, 20.73], [1.99, 2.81, 22.72], [0.0, 4.22, 22.72], [-3.94, 11.14, 24.83], [-6.0, 7.03, 24.68], [-5.98, 8.35, 26.8], [-0.02, 4.14, 26.84], [-0.08, 0.67, 29.22], [-5.84, 6.6, 28.44], [-1.96, 3.3, 7.97], [-3.95, 3.85, 6.7], [0.02, 5.02, 8.74], [2.0, 6.63, 8.85], [-1.98, 2.69, 10.53], [-3.97, 4.04, 10.95], [0.0, 5.62, 12.78], [-1.99, 1.41, 12.78], [-1.99, 2.81, 14.77], [-3.98, 4.22, 14.77], [0.0, 5.62, 16.76], [-1.99, 1.41, 16.76], [-1.99, 2.81, 18.74], [-3.98, 4.22, 18.74], [0.0, 5.62, 20.73], [-1.99, 1.41, 20.73], [-1.99, 2.81, 22.72], [-3.98, 4.22, 22.72], [-0.02, 5.51, 24.85], [1.99, 6.91, 24.59], [-2.03, 2.83, 26.45], [-3.98, 4.17, 26.63], [-0.14, 5.66, 28.97], [1.82, 6.97, 28.39], [0.75, 1.49, 54.73], [-1.59, 3.11, 54.74], [-1.41, 5.11, 53.25], [0.58, 3.7, 52.32], [-2.4, 3.7, 51.49], [-0.41, 2.29, 50.56], [-0.25, 4.3, 49.08], [1.4, 3.11, 49.06], [-2.32, 3.66, 45.99], [-0.67, 2.47, 45.98], [-0.5, 4.47, 44.49], [1.48, 3.06, 43.56], [-1.5, 3.06, 42.72], [0.49, 1.65, 41.79], [0.66, 3.66, 40.31], [-1.67, 5.28, 40.28], [-1.41, 3.02, 37.22], [0.23, 1.83, 37.21], [0.4, 3.83, 35.72], [-1.55, 5.24, 34.77], [-0.6, 2.44, 33.94], [-2.65, 3.75, 33.18], [1.54, 3.02, 31.53], [-0.5, 4.99, 31.05], [-3.23, 4.3, 54.73], [-5.56, 5.93, 54.74], [-5.39, 7.92, 53.25], [-3.4, 6.51, 52.32], [-6.38, 6.51, 51.49], [-4.39, 5.11, 50.56], [-4.22, 7.11, 49.08], [-2.58, 5.92, 49.06], [-6.29, 6.47, 45.99], [-4.65, 5.28, 45.98], [-4.48, 7.28, 44.49], [-2.49, 5.87, 43.56], [-5.47, 5.87, 42.72], [-3.48, 4.47, 41.79], [-3.32, 6.47, 40.31], [-5.65, 8.09, 40.28], [-5.39, 5.83, 37.22], [-3.74, 4.64, 37.21], [-3.57, 6.64, 35.72], [-5.56, 8.05, 34.8], [-4.57, 5.24, 33.96], [-6.56, 6.65, 33.04], [-2.4, 5.62, 31.56], [-4.73, 7.5, 31.64], [2.73, 4.3, 54.73], [0.4, 5.93, 54.74], [0.58, 7.92, 53.25], [2.57, 6.51, 52.32], [-0.41, 6.51, 51.49], [1.57, 5.11, 50.56], [1.74, 7.11, 49.08], [3.38, 5.92, 49.06], [-0.33, 6.47, 45.99], [1.31, 5.28, 45.98], [1.48, 7.28, 44.49], [3.47, 5.87, 43.56], [0.49, 5.87, 42.72], [2.48, 4.47, 41.79], [2.65, 6.47, 40.31], [0.31, 8.09, 40.28], [0.58, 5.83, 37.22], [2.22, 4.64, 37.21], [2.39, 6.64, 35.72], [0.35, 8.0, 34.83], [1.4, 5.24, 33.94], [-0.54, 6.62, 32.96], [3.64, 5.78, 31.38], [-2.57, 1.96, 31.67], [-1.24, 7.11, 54.73], [-3.57, 8.74, 54.74], [-3.4, 10.74, 53.25], [-1.41, 9.32, 52.32], [-4.39, 9.32, 51.49], [-2.4, 7.92, 50.56], [-2.24, 9.92, 49.08], [-0.59, 8.73, 49.06], [-4.3, 9.29, 45.99], [-2.66, 8.09, 45.98], [-2.49, 10.09, 44.49], [-0.5, 8.68, 43.56], [-3.49, 8.69, 42.72], [-1.5, 7.28, 41.79], [-1.33, 9.28, 40.31], [-3.66, 10.91, 40.28], [-3.4, 8.64, 37.22], [-1.76, 7.45, 37.21], [-1.59, 9.45, 35.72], [-3.58, 10.87, 34.8], [-2.57, 8.03, 33.95], [-4.57, 9.47, 33.05], [-0.39, 8.52, 31.44], [-2.66, 10.23, 31.67]], "relaxed_positions_A": [[-1.96, 8.93, 7.97], [-3.95, 9.47, 6.7], [-3.96, 5.02, 8.74], [-1.97, 6.63, 8.85], [-1.98, 8.31, 10.53], [-3.97, 9.66, 10.95], [-3.98, 5.62, 12.78], [-1.99, 7.03, 12.78], [-1.99, 8.44, 14.77], [-3.98, 9.84, 14.77], [-3.98, 5.62, 16.76], [-1.99, 7.03, 16.76], [-1.99, 8.44, 18.74], [-3.98, 9.84, 18.74], [-3.98, 5.62, 20.73], [-1.99, 7.03, 20.73], [-1.99, 8.44, 22.72], [-3.98, 9.84, 22.72], [-4.02, 5.62, 24.76], [-1.98, 6.96, 24.63], [-2.04, 8.62, 26.42], [-4.07, 9.81, 26.81], [-3.73, 6.62, 29.86], [-1.99, 7.04, 28.34], [2.01, 3.3, 7.97], [0.02, 3.85, 6.7], [-3.96, 10.64, 8.74], [-5.95, 6.63, 8.85], [-5.96, 8.31, 10.53], [0.01, 4.04, 10.95], [0.0, 0.0, 12.78], [-5.96, 7.03, 12.78], [1.99, 2.81, 14.77], [0.0, 4.22, 14.77], [0.0, 0.0, 16.76], [-5.96, 7.03, 16.76], [1.99, 2.81, 18.74], [0.0, 4.22, 18.74], [0.0, 0.0, 20.73], [-5.96, 7.03, 20.73], [1.99, 2.81, 22.72], [0.0, 4.22, 22.72], [-3.95, 11.13, 24.83], [-6.01, 7.01, 24.68], [-5.97, 8.34, 26.76], [-0.02, 4.12, 26.86], [-0.09, 0.74, 29.23], [-5.86, 6.61, 28.45], [-1.96, 3.3, 7.97], [-3.95, 3.85, 6.7], [0.02, 5.02, 8.74], [2.0, 6.63, 8.85], [-1.98, 2.69, 10.53], [-3.97, 4.04, 10.95], [0.0, 5.62, 12.78], [-1.99, 1.41, 12.78], [-1.99, 2.81, 14.77], [-3.98, 4.22, 14.77], [0.0, 5.62, 16.76], [-1.99, 1.41, 16.76], [-1.99, 2.81, 18.74], [-3.98, 4.22, 18.74], [0.0, 5.62, 20.73], [-1.99, 1.41, 20.73], [-1.99, 2.81, 22.72], [-3.98, 4.22, 22.72], [-0.02, 5.49, 24.87], [1.98, 6.9, 24.6], [-2.05, 2.84, 26.43], [-3.97, 4.21, 26.66], [-0.13, 5.63, 29.04], [1.8, 6.97, 28.39], [0.75, 1.5, 54.74], [-1.58, 3.13, 54.74], [-1.41, 5.13, 53.25], [0.58, 3.72, 52.32], [-2.4, 3.72, 51.49], [-0.41, 2.31, 50.56], [-0.24, 4.32, 49.08], [1.4, 3.13, 49.06], [-2.31, 3.68, 45.99], [-0.67, 2.49, 45.98], [-0.5, 4.49, 44.49], [1.49, 3.08, 43.56], [-1.49, 3.08, 42.72], [0.49, 1.67, 41.79], [0.66, 3.68, 40.31], [-1.67, 5.3, 40.29], [-1.41, 3.04, 37.22], [0.24, 1.85, 37.21], [0.4, 3.85, 35.72], [-1.56, 5.25, 34.78], [-0.58, 2.46, 33.94], [-2.62, 3.76, 33.13], [1.53, 3.04, 31.52], [-0.54, 4.94, 31.09], [-3.23, 4.32, 54.74], [-5.56, 5.95, 54.74], [-5.39, 7.94, 53.25], [-3.4, 6.53, 52.32], [-6.38, 6.53, 51.49], [-4.39, 5.13, 50.56], [-4.22, 7.13, 49.08], [-2.58, 5.94, 49.06], [-6.29, 6.49, 45.99], [-4.65, 5.3, 45.98], [-4.48, 7.3, 44.49], [-2.49, 5.89, 43.56], [-5.47, 5.89, 42.72], [-3.48, 4.48, 41.79], [-3.31, 6.49, 40.31], [-5.65, 8.11, 40.29], [-5.38, 5.85, 37.22], [-3.74, 4.66, 37.21], [-3.57, 6.66, 35.72], [-5.56, 8.07, 34.8], [-4.56, 5.25, 33.95], [-6.55, 6.67, 33.03], [-2.43, 5.65, 31.57], [-4.72, 7.53, 31.59], [2.74, 4.32, 54.74], [0.41, 5.95, 54.74], [0.58, 7.94, 53.25], [2.57, 6.53, 52.32], [-0.41, 6.53, 51.49], [1.58, 5.13, 50.56], [1.74, 7.13, 49.08], [3.39, 5.94, 49.06], [-0.32, 6.49, 45.99], [1.32, 5.3, 45.98], [1.49, 7.3, 44.49], [3.48, 5.89, 43.56], [0.49, 5.89, 42.72], [2.48, 4.48, 41.79], [2.65, 6.49, 40.31], [0.32, 8.11, 40.29], [0.58, 5.85, 37.22], [2.22, 4.66, 37.21], [2.39, 6.66, 35.72], [0.36, 8.03, 34.82], [1.4, 5.26, 33.93], [-0.56, 6.64, 32.96], [3.63, 5.8, 31.38], [-2.58, 1.93, 31.65], [-1.24, 7.13, 54.74], [-3.57, 8.76, 54.74], [-3.4, 10.75, 53.25], [-1.41, 9.34, 52.32], [-4.39, 9.34, 51.49], [-2.4, 7.94, 50.56], [-2.23, 9.94, 49.08], [-0.59, 8.75, 49.06], [-4.3, 9.3, 45.99], [-2.66, 8.11, 45.98], [-2.49, 10.11, 44.49], [-0.5, 8.7, 43.56], [-3.48, 8.71, 42.72], [-1.49, 7.3, 41.79], [-1.33, 9.3, 40.31], [-3.66, 10.92, 40.29], [-3.4, 8.66, 37.22], [-1.75, 7.47, 37.21], [-1.58, 9.47, 35.72], [-3.58, 10.89, 34.8], [-2.57, 8.05, 33.94], [-4.57, 9.49, 33.04], [-0.38, 8.53, 31.42], [-2.65, 10.25, 31.65]], "largest_force_eV_per_A": 0.017}, "notes_on_the_results": {"warnings": ["In r²SCAN's narrower gaps the two crystals' bands overlap, so charge that passes between them may make the offsets too small.", "The joined cell has rearranged, moving an atom of Cu in CuBr by 1.6 Å, and another search could end elsewhere.", "Alone, the slab of CuBr has rearranged, moving an atom of Cu by 1.2 Å. Its bare levels are that slab's, and the work is measured against it."]}, "run_times": ["structure search with the learned potential PET-MAD and D3 (168 atoms): 325 s on 16 vCPUs (AMD EPYC).", "r²SCAN+rVV10 potentials and edges of a bulk crystal in our DFT code, 2 runs (2 to 8 atoms): 4 to 6 s each on 16 vCPUs (AMD EPYC).", "HSE06 band edges of a bulk crystal in our DFT code, 2 runs (2 to 8 atoms): 6 s each on 16 vCPUs (AMD EPYC).", "r²SCAN+rVV10 relaxation of a slab in our DFT code, 3 runs (72 to 168 atoms): 69 to 1,383 s each on 16 vCPUs (Intel Xeon).", "r²SCAN+rVV10 single point of a slab in our DFT code, 3 runs (72 to 168 atoms): 49 to 346 s each on 16 vCPUs (Intel Xeon)."]}